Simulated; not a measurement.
{"reaction": "RuOF4 + BCl3 → RuOClF3 + BCl2F", "what": "Exchange of ligands in the gas: F on Ru changes places with Cl on the B of BCl3.", "about": "One reaction of two uncharged molecules in the gas. The first is a precursor for atomic layer or chemical vapour deposition, a fragment of one or the product of its earlier exchanges, and the other a co-reactant, etchant, by-product or radical that it may meet. Such reactions run where doses overlap, and are only analogues of those on a surface. The reaction was listed by rule, so the same pair may react faster in another way, and its molecules may never have been made. Each is taken as a monomer, though some, such as BH3 and many of Al's, dimerise. Formulas show which atoms are joined, and no multiple bonds.", "method": {"program": "PySCF 2.15.1, in Gaussian basis sets with density fitting. Elements beyond Kr have scalar-relativistic core potentials, and lighter ones no relativity.", "search": "The learned potential OrbMol-v2 searched each molecule's shapes, conformers and spins. It sought the path from random guesses with the bonds half made, and by drawing the free molecules together, and followed each saddle down on both sides. Isomers of one complex are taken to interconvert freely.", "structures": "The lowest few forms of each molecule and the lowest path's saddles were relaxed in ωB97X-D3(BJ), in def2-TZVP with def2-SVP on C and H. So were that path's intermediates, and the reactants' complex and the deepest one where the potential binds them by over 34 kJ/mol, in one whole spin. That functional also gave the harmonic vibrations (by finite differences), the dipoles, the Mayer bond orders and the Hirshfeld charges, whose free atoms are spherical, spin-restricted Hartree–Fock ones.", "energies": "Single points on those structures in def2-TZVPD, with no counterpoise correction. ωB97M-V is the main method, and each molecule has the spin that is lowest in it. Open shells are unrestricted, and so is a singlet saddle, pair's complex or molecule with a partly filled d shell, where ωB97X-D3(BJ) finds that lower. Those states were tested for stability only in that functional, from which the others start. The d⁰ molecules of Cr, Ru and Os were tested too, unless a doubt says otherwise, but are taken as open shells only where all four functionals prefer that by 8 kJ/mol or more, since exact exchange favours it. Other singlet molecules are restricted and untested. r²SCAN has no exact exchange, and usually puts barriers too low. Spin–orbit coupling is left out, but for the levels of free O, OH and halogen atoms, which are from separate first-order PBE0 runs in our DFT code.", "CCSD(T)": "On restricted Hartree–Fock orbitals with a frozen core, in def2-TZVPP, plus MP2's change on going to def2-QZVPP. It isn't extrapolated to a complete basis. Transition metals' outer s and p shells, and the d shells of Ga to Br and In to I, are correlated in these valence bases with no counterpoise correction, which overbinds their saddles and complexes (by up to 26 kJ/mol, or 39%, in a few tests in MP2).", "thermal_terms": "Ideal gases at 1 bar, of rigid rotors with unscaled harmonic vibrations, each in one conformer. The entropy of modes under about 100 cm⁻¹ is damped by Grimme's formula. All the methods share these terms.", "rates": "Transition-state theory from the free reactants over each saddle, with Eckart's tunnelling. That is in series with their meeting, as hard spheres 5 Å across, and with the products' parting, by detailed balance with such a meeting (or for a single product, with its falling apart at kT/h). They're forward rates, in the limit of high pressure, with any complex in a steady state. An error of 10 kJ/mol changes one eightfold at 300 °C. The shared entropies' error can be tenfold too, and isn't in the spread."}, "known_errors": ["Against measurements on small molecules, ωB97M-V missed three of our five marks. Its reaction enthalpies are off by 7 kJ/mol on average (8%) in 27 cases with no transition metal, which passed, and by 20 (24%) in 14 with one, which missed. Its 16 rates of abstraction are off threefold on average, which passed. Its 12 other rates are off twentyfold, and their changes between like cases by 106%, which missed. The worst are its only two of transition metals: Ti(NMe2)4 with NH3 is ten million times too slow, for no known reason, and Fe(CO)4 with H2, which changes spin, 20,000 times too fast. Its 20 activation energies are off by 7 kJ/mol (42%), which missed. In that order CCSD(T), which lacks that Ti case, is off by 6%, 16%, elevenfold, eightfold and 21%. Four more cases have no calculated rate. Nearly all the rates are of silanes and germanes, and none is of Mo, W, Ru, Rh or Ir, nor of an exchange between centres, a silylation, an addition to an oxo or a transfer of O.", "In 47 random cases with a rate, most of them small, a separate search from other random starts gave one over ten times higher in 1 (2%), by 300,000 times, and over ten times lower in 2.", "DFT refines only the potential's lowest saddle for a stage, unless that fails. "], "molecules": {"RuOF4": {"spin": "singlet", "other_spins_over_it_kJ_mol": {"triplet": {"ωB97M-V": 39.7, "PW6B95-D3(BJ)": 29.9, "PBE0-D3(BJ)": 22.1, "r²SCAN-D4": 12.0}}, "reacting_bonds": ["Ru–F 1.83 Å, order 0.83"], "charges_e": ["Ru +1.00"], "dipole_D": 2.36, "symmetry_number": 4}, "BCl3": {"spin": "singlet", "reacting_bonds": ["B–Cl 1.74 Å, order 1.33"], "charges_e": ["B +0.16"], "dipole_D": 0.0, "symmetry_number": 6}, "RuOClF3": {"spin": "singlet", "reacting_bonds": ["Ru–Cl 2.20 Å, order 1.06"], "charges_e": ["Ru +0.91"], "dipole_D": 2.18, "symmetry_number": 1}, "BCl2F": {"spin": "singlet", "reacting_bonds": ["B–F 1.32 Å, order 1.27"], "charges_e": ["B +0.25"], "dipole_D": 0.28, "symmetry_number": 2}}, "reaction_enthalpy_at_298_K_kJ_mol": {"ωB97M-V": -98.2, "PW6B95-D3(BJ)": -104.2, "PBE0-D3(BJ)": -99.1, "r²SCAN-D4": -95.7, "CCSD(T)": -106.0, "range": "10.3 kJ/mol, 10% of their mean size", "signs": "agree"}, "of_which_zero_point_kJ_mol": 1.2, "reaction_entropy_at_298_K_J_mol_K": 19.8, "ωB97M-V_reaction_free_energy_at_1_bar_kJ_mol": {"100 °C": -105.6, "200 °C": -107.5, "300 °C": -109.3, "400 °C": -111.2}, "paths": [{"whole_spin": "singlet", "tries": 192, "path": "The lowest found. A lower one may exist.", "stages": [{"saddle_between": "the reactants' complex and the products' complex, by descents in DFT", "imaginary_mode_cm-1": "156i", "enthalpy_over_the_free_reactants_at_298_K_kJ_mol": {"ωB97M-V": 16.2, "PW6B95-D3(BJ)": 22.7, "PBE0-D3(BJ)": 26.1, "r²SCAN-D4": 17.4, "CCSD(T)": 14.2, "range": "11.9 kJ/mol, 62% of their mean size", "signs": "agree"}, "of_which_zero_point_kJ_mol": 0.9, "entropy_at_298_K_J_mol_K": -166.1, "parting": ["Ru–F 1.94 Å, order 0.54", "B–Cl 1.84 Å, order 0.99"], "forming": ["Ru–Cl 2.74 Å, order 0.41", "B–F 1.81 Å, order 0.38"], "charge_on_the_first_reactants_atoms_e": 0.11, "structure_Å": "Ru 0.00 0.00 0.00; F -0.29 -1.35 -1.21; F 1.71 0.31 -0.86; F -1.81 0.13 0.07; F 0.00 1.78 0.46; O 0.49 -0.74 1.30; Cl 2.46 2.63 -2.18; B 1.56 1.15 -2.46; Cl -0.27 1.31 -2.40; Cl 2.18 -0.05 -3.58"}]}], "rates": {"°C": [100, 200, 300, 400], "log10_rate_constant_cm3_per_molecule_and_s": {"ωB97M-V": [-17.4, -16.8, -16.3, -16.0], "PW6B95-D3(BJ)": [-18.3, -17.5, -16.9, -16.5], "PBE0-D3(BJ)": [-18.8, -17.9, -17.2, -16.8], "r²SCAN-D4": [-17.6, -16.9, -16.4, -16.1], "CCSD(T)": [-17.1, -16.6, -16.1, -15.8], "range": [1.7, 1.3, 1.1, 1.0]}, "ωB97M-V_log10_chance_per_collision": [-7.8, -7.2, -6.8, -6.5], "ωB97M-V_limited_at_300_°C_by": "a saddle", "ωB97M-V_tunnelling_factor_at_the_highest_saddle": [1.0, 1.0, 1.0, 1.0]}, "doubts": ["Some of these results are doubtful; see the notes after them."], "notes_on_the_results": {"doubts": ["On the potential the singlet saddle's descent towards the products stops in a strained form, about 77 kJ/mol over them. The way between the two wasn't sought, so the barrier may be higher."]}, "run_times": ["search over shapes, conformers and spins, with the learned potential OrbMol-v2, 4 runs (4 to 6 atoms): 11 to 30 s each on 4 vCPUs (AMD EPYC).", "ωB97X-D3(BJ) relaxations and vibrations, and single points in four functionals, in PySCF, 2 runs (6 atoms): 3,253 to 6,609 s each on 16 vCPUs (AMD EPYC).", "ωB97X-D3(BJ) relaxations and vibrations, and single points in four functionals, in PySCF, 2 runs (4 atoms): 60 to 66 s each on 4 vCPUs (AMD EPYC).", "search for a reaction's path, with the learned potential OrbMol-v2, 2 runs (10 atoms): 170 to 325 s each on 16 vCPUs (AMD EPYC).", "ωB97X-D3(BJ) saddle search and vibrations, and single points in four functionals, in PySCF (10 atoms): 2,310 s on 16 vCPUs (AMD EPYC).", "CCSD(T) in a triple-zeta basis, and MP2 in that and a quadruple-zeta one, in PySCF (10 atoms): 2,357 s on 32 vCPUs (AMD EPYC).", "CCSD(T) in a triple-zeta basis, and MP2 in that and a quadruple-zeta one, in PySCF, 2 runs (6 atoms): 455 to 816 s each on 8 vCPUs (AMD EPYC, Intel Xeon).", "CCSD(T) in a triple-zeta basis, and MP2 in that and a quadruple-zeta one, in PySCF, 2 runs (4 atoms): 59 to 63 s each on 4 vCPUs (AMD EPYC)."]}